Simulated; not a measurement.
{"material": "amorphous Ge₃₆Sb₁₆As₈Te₄₀", "family": "chalcogenide glasses", "design": {"Ge": 36, "As": 8, "Sb": 16, "Si": 0, "Ga": 0, "chalcogens": {"Te": 100}}, "nominal_atomic_percent": {"Ge": 36, "Sb": 16, "As": 8, "Te": 40.0}, "method": "One small cell of this glass, which a learned potential quenched from the melt. r²SCAN-D3 in the DFT code relaxed the atoms without spin, in a cell whose volume the potential had set, and HSE06 was run on the result. A gap lies between a cell's highest filled and lowest empty levels at Γ. The gap without tail states leaves about four orbitals per hundred atoms out of each band. The formation energy is from the elements' crystals, with no correction. The quench is many orders of magnitude faster than any real melt's, and the glass has no hydrogen or pores, so a deposited film may be denser or lighter. This composition may crystallise or unmix when it is really melted. In tests r²SCAN-D3 lowered the potential's resting cells by 20 to 75 meV/atom, so the potential's structures are approximate.", "check_against_measurements": "None of these values has been checked against measurements.", "atoms_in_the_cell": {"As": 6, "Ge": 28, "Sb": 12, "Te": 31}, "shows_crystalline_order": false, "formation_energy_ev_per_atom": 0.073, "r2scan_gap_ev": 0.342, "r2scan_gap_without_tail_states_ev": 0.843, "hse06_gap_ev": 0.565, "hse06_gap_without_tail_states_ev": 1.096, "relaxation": {"converged": true, "steps": 15, "energy_change_ev": -2.51, "largest_force_left_ev_per_angstrom": 0.055}, "structure_from_the_learned_potential": {"cubic_cell_side_angstrom": 13.343, "positions_angstrom": {"As": [[10.017, 2.072, 1.777], [9.613, 2.142, 11.278], [7.578, 6.957, 8.275], [4.974, 4.518, 6.439], [10.318, 12.854, 5.759], [4.008, 8.786, 12.312]], "Ge": [[1.177, 8.388, 7.807], [0.445, 4.318, 7.945], [5.143, 6.096, 2.888], [0.343, 9.359, 3.799], [11.92, 6.837, 9.963], [13.011, 0.64, 9.395], [3.033, 9.213, 1.185], [13.202, 1.489, 13.122], [7.998, 7.791, 0.537], [2.126, 10.713, 8.528], [8.311, 3.918, 1.402], [8.353, 0.945, 5.51], [10.036, 13.016, 11.257], [0.732, 8.316, 1.577], [5.852, 6.818, 6.513], [11.87, 2.551, 3.328], [3.481, 4.502, 8.489], [8.858, 8.872, 11.619], [2.279, 7.078, 11.517], [11.492, 5.375, 13.125], [9.12, 8.47, 6.973], [11.162, 2.852, 13.111], [1.632, 2.573, 11.803], [4.79, 8.618, 2.848], [11.924, 1.377, 5.532], [5.361, 1.814, 10.93], [0.366, 1.356, 2.169], [0.607, 0.01, 5.706]], "Sb": [[2.93, 11.064, 11.376], [2.837, 1.333, 6.354], [9.257, 12.17, 8.798], [0.422, 12.164, 3.285], [6.555, 8.519, 10.187], [12.437, 5.141, 3.8], [6.776, 3.445, 3.577], [6.54, 11.078, 8.84], [10.829, 11.785, 3.353], [7.147, 3.825, 7.882], [2.521, 2.922, 2.575], [4.755, 9.142, 5.543]], "Te": [[12.134, 9.072, 0.037], [9.646, 5.95, 11.058], [12.627, 12.57, 11.848], [6.921, 9.786, 1.907], [7.497, 1.913, 12.776], [5.602, 4.536, 10.265], [2.818, 11.799, 0.899], [2.029, 7.864, 5.23], [7.377, 6.667, 4.341], [6.638, 1.022, 7.534], [6.144, 5.899, 0.383], [0.249, 8.858, 10.897], [5.545, 12.136, 11.428], [0.713, 5.651, 1.508], [7.241, 0.517, 3.217], [9.059, 3.517, 5.323], [3.879, 0.779, 3.772], [10.377, 9.609, 9.164], [12.257, 6.525, 7.347], [13.121, 11.813, 7.702], [2.307, 1.215, 9.669], [3.322, 7.209, 8.937], [11.593, 2.626, 7.868], [1.383, 3.91, 5.232], [9.872, 6.243, 1.891], [0.312, 4.751, 10.903], [11.174, 9.208, 4.476], [3.842, 2.807, 13.099], [3.833, 11.855, 6.921], [7.534, 10.434, 5.972], [8.87, 11.413, 12.895]]}}, "structure_relaxed_by_dft": {"cubic_cell_side_angstrom": 13.343, "positions_angstrom": {"As": [[10.274, 1.957, 1.892], [9.923, 2.097, 11.291], [7.53, 7.075, 7.926], [4.916, 4.6, 6.336], [10.368, 12.825, 5.434], [3.914, 8.827, 12.187]], "Ge": [[0.829, 8.277, 7.806], [0.028, 3.668, 8.14], [5.022, 6.186, 2.788], [0.304, 9.493, 3.83], [12.102, 6.494, 10.126], [13.234, 0.875, 9.664], [3.089, 9.361, 1.087], [13.335, 1.489, 13.333], [7.843, 7.847, 0.382], [1.897, 10.673, 8.732], [8.48, 3.63, 1.577], [8.24, 0.756, 5.237], [10.207, 12.923, 11.279], [0.901, 8.313, 1.722], [5.797, 6.888, 6.209], [11.955, 2.819, 3.412], [3.405, 4.499, 8.4], [8.772, 8.701, 11.316], [2.235, 7.057, 11.557], [11.604, 5.487, 13.123], [9.143, 8.532, 6.65], [11.316, 2.882, 13.185], [1.92, 2.401, 12.071], [4.827, 8.714, 2.805], [11.717, 1.519, 5.556], [5.465, 2.046, 11.072], [0.512, 1.594, 2.42], [0.469, 0.259, 5.932]], "Sb": [[3.239, 11.323, 11.363], [2.842, 1.3, 6.69], [9.449, 12.112, 8.804], [0.633, 12.433, 3.483], [6.43, 8.455, 9.887], [12.723, 5.328, 3.968], [6.454, 3.135, 3.235], [6.609, 11.283, 8.981], [10.989, 12.235, 2.902], [7.157, 3.955, 7.691], [2.782, 2.94, 3.011], [4.666, 9.266, 5.514]], "Te": [[12.047, 9.105, 0.478], [9.7, 5.974, 10.965], [12.851, 12.587, 11.889], [7.109, 9.765, 2.073], [7.731, 2.144, 12.735], [5.562, 4.606, 10.123], [2.601, 11.94, 0.75], [1.755, 7.852, 5.298], [7.366, 6.486, 4.159], [6.706, 0.956, 7.423], [5.899, 6.093, 0.284], [0.076, 8.606, 11.057], [6.028, 11.914, 11.808], [0.879, 5.585, 1.582], [7.172, 0.337, 2.88], [8.658, 3.418, 4.99], [3.822, 0.54, 4.183], [10.37, 9.479, 9.008], [12.283, 6.186, 7.539], [13.027, 12.078, 7.969], [2.638, 0.978, 10.065], [3.064, 7.22, 8.911], [10.827, 2.632, 7.724], [1.561, 4.09, 5.373], [9.666, 6.058, 1.68], [0.099, 4.323, 10.89], [10.921, 9.28, 3.253], [4.088, 2.934, 13.32], [3.652, 11.944, 7.278], [7.338, 10.473, 5.989], [9.013, 11.257, 12.803]]}}, "run_times": ["a learned potential's quench at 0.5 K/ps in LAMMPS, 4 melts to a run, 4 runs (400 atoms): 4,789 to 5,182 s each on 4 vCPUs (Intel Xeon).", "a learned potential's quench of 6 small cells in LAMMPS (81 atoms): 372 s on 4 vCPUs (AMD EPYC).", "r²SCAN-D3 relaxation, 6 runs (77 to 82 atoms): 69 to 229 s each on 16 vCPUs (AMD EPYC, Intel Xeon).", "r²SCAN-D3 single point, 6 runs (77 to 82 atoms): 14 to 19 s each on 16 vCPUs (AMD EPYC, Intel Xeon).", "HSE06 single point, 6 runs (77 to 82 atoms): 27 to 52 s each on 16 vCPUs (AMD EPYC)."]}